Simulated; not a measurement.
{"formula": "Fr2Se2", "space_group": "Immm", "property": "relaxed structure and formation energy", "method": {"name": "r²SCAN+rVV10", "program": "dft", "known_error": "On compounds with a large volume per atom in our tests, it missed measured formation enthalpies by 0.06 eV per atom and volumes by 1.7% on average."}, "notes": ["A learned potential took the relaxation's first steps, and DFT finished it. No distortion of lower symmetry was looked for, except any that an order of spins or orbitals brings, so the crystal may be unstable against one.", "The values with spin–orbit coupling rest on a further run, with no atom moved. All the others leave it out.", "The hull is built from a list of measured and predicted phases of these elements, in the same method. Most of those were relaxed by a learned potential and then loosely by DFT, which in a few left the potential's cell as it was.", "Nearly all the compounds of Fr from which the hull is built are copies of like elements' compounds, so a missing competing phase is likelier than usual.", "Francium has no stable isotope, so this crystal is radioactive.", "The gap in r²SCAN+rVV10 is typically 20 to 30% too narrow, by our tests."], "values": {"formation_energy_eV_per_atom": -1.061, "energy_above_hull_meV_per_atom": 37, "band_gap_eV": 1.32, "gap_is_direct": false, "least_direct_gap_eV": 1.6, "density_g_per_cm3": 5.08, "volume_Å3_per_atom": 49.34, "magnetic_order": "none", "formation_energy_with_spin_orbit_eV_per_atom": -1.066, "band_gap_with_spin_orbit_eV": 1.31, "least_direct_gap_with_spin_orbit_eV": 1.56, "dimensions_of_bonding": 3, "is_polar": false, "nearest_neighbours_Å": {"Se–Se": 2.39, "Fr–Se": 3.68}, "neighbours": {"Fr": "6 Se (4 at 3.68 and 2 at 3.69 Å)", "Se": "1 Se at 2.39 Å and 6 Fr (4 at 3.68 and 2 at 3.69 Å)"}, "lowest_mixture_of_other_formulas": [{"formula": "Fr2Se3", "space_group": "Cmc2_1", "share_of_atoms": 0.625, "formation_energy_eV_per_atom": -0.955, "structure_is_by_analogy": true}, {"formula": "Fr2Se", "space_group": "Pnma", "share_of_atoms": 0.375, "formation_energy_eV_per_atom": -1.234, "structure_is_by_analogy": true}], "energy_above_that_mixture_meV_per_atom": -2}, "structure": {"cell": {"a": 5.34, "b": 7.809, "c": 9.468}, "sites": [["Fr", "4i", 0, 0, 0.2647], ["Se", "4g", 0, 0.3467, 0]], "relaxed_in": "r²SCAN+rVV10", "before_relaxation": {"source": "a guess, made by putting other elements into another crystal's structure, with its cell estimated from like compounds, by learned potentials and a fit to DFT's volumes", "space_group": "Immm", "cell": {"a": 5.54, "b": 7.719, "c": 9.634}, "sites": [["Fr", "4i", 0, 0, 0.2766], ["Se", "4g", 0, 0.3418, 0]]}}, "notes_on_the_results": {"notes": ["The formation energy is relative to bcc Fr (a calculated form, as the solid has never been made) and trigonal Se.", "The crystal lies 37 meV per atom above another structure of this formula, one built by analogy with a form of CsTe, in space group Pbam. That structure has a formation energy of −1.098 eV per atom and 39.8 Å³ per atom, and is listed with 8 atoms in its primitive cell. On its own mesh of k-points, that structure's gap is 1.6 eV in r²SCAN+rVV10.", "The relaxed crystal is itself among the listed phases, one built by analogy with a form of CsS.", "No moments survive from a start with parallel spins.", "The band gap is indirect, from Γ to a point near k = (0, 0.42, 0). The least direct gap lies at a point near k = (0, 0.33, 0). Here k is in the reciprocal axes of the conventional cell."]}, "run_times": {"relaxation_and_ground_state": ["The learned potential PET-MAD, first guess at the structure, which DFT may not use (4 atoms): 11 s on 4 vCPUs (AMD EPYC).", "r²SCAN+rVV10 single point, 2 runs (4 atoms, 45 k-points): 12 s and 17 s (spin-polarised) on 4 vCPUs (AMD EPYC).", "r²SCAN+rVV10 relaxation, 2 runs (4 atoms): 37 s (192 k-points, 2 steps) and 2.0 min (45 k-points, 9 steps) on 4 vCPUs.", "r²SCAN+rVV10 single point with band energies, 2 runs (4 atoms, 45 k-points): 13 s (bands at 18 k-points) and 16 s (bands at 71 k-points) on 4 vCPUs (AMD EPYC).", "r²SCAN+rVV10+SOC single point with band energies (4 atoms, 45 k-points, bands at 13 k-points): 50 s on 4 vCPUs (AMD EPYC).", "Together these used 18 vCPU-minutes."]}}